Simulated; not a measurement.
{"formula": "NiV2Se5", "space_group": "Cmcm", "property": "magnetic ground state among collinear orders", "method": {"name": "r²SCAN+rVV10", "program": "dft", "known_error": "On metals of V to Ni other than oxides and halides in our tests, it told rightly whether a magnet has a net moment or is an antiferromagnet in 82 of 96, made strong magnets' net moments 14% too large on average, and gave moments to 13 of 22 that have no magnetic order. Its competing phases and elements may have used any of our builds. Put on one zero, their energies agreed within 0.13 meV per atom in nine of ten, but about one magnetic run in fifty ended in another state."}, "notes": ["The moments are spins alone, and a site's is that within a sphere whose radius is about 0.4 of its atom's shortest bond.", "A label such as Se2 counts that element's sites, in the structure's order.", "Plain r²SCAN's moments in the antiferromagnetic metals that we tested were about right where the measured ones are large, but 1 to 2 μB too high where those are about 2 μB or less. Plain r²SCAN also gives moments, small or large, to many metals that have no magnetic order.", "Without a U, r²SCAN+rVV10 can turn an insulating sulfide or selenide with moments into a metal, as r²SCAN did GaV₄S₈ in our tests, though most such metals had no gap in HSE06 either."], "caution": "Some of these results are doubtful; see the notes after them.", "structure": {"cell": {"a": 3.337, "b": 12.691, "c": 15.289}, "sites": [["Ni", "4c", 0, 0.199, 0.25], ["V", "8f", 0, 0.2792, 0.6101], ["Se", "4c", 0, 0.8239, 0.25], ["Se", "8f", 0, 0.083, 0.1362], ["Se", "8f", 0, 0.349, 0.0468]], "relaxed_in": "r²SCAN+rVV10", "starting_structure": "a guess, made by putting other elements into another crystal's structure, and relaxing or resizing it with learned potentials"}, "values": {"magnetic_order": "antiferromagnetic", "kind_of_order_is_decided_in_this_method": true, "net_moment_μB_per_formula_unit": 0.0, "site_moments_μB": {"V": [0.82, -0.82], "Se2": [0.09, -0.09], "Se3": [0.08, -0.08]}, "list_of_orders": [{"order": "the ground state's order (spins opposed in none of the V–V pairs at 3.85 Å and all at 4.26 Å)", "energy_meV_per_magnetic_atom": -9.8}, {"order": "spins opposed in all of the Ni–V pairs at 2.72 Å, half of the V–V pairs at 3.85 Å, half at 4.26 Å and all of the Ni–V pairs at 6.41 Å (0.4 μB on only half of the Ni and 0.4 to 0.7 μB on V)", "energy_meV_per_magnetic_atom": -2.1}, {"order": "spins opposed in all of the V–V pairs at 3.85 Å and all at 4.26 Å (0.6 μB on V)", "energy_meV_per_magnetic_atom": -1.0}, {"order": "Ni opposed to V (spins opposed in all of the Ni–V pairs at 2.72 Å, none of the V–V pairs at 3.85 Å, none at 4.26 Å and all of the Ni–V pairs at 6.41 Å) (0.5 μB on Ni)", "energy_meV_per_magnetic_atom": 0}]}, "ground_state": {"method": "r²SCAN+rVV10", "program": "dft", "energy_above_hull_meV_per_atom": 72}, "notes_on_the_results": {"notes": ["By their coarse meshes of k-points, the list's energies can be several meV off.", "Spins are parallel out to 3.83 Å, and opposed in all of the V–V pairs at 4.28 Å and in all at 5.43 Å. The spins form (001) layers 3.4 to 4.3 Å apart, two up and two down.", "This is the lowest state found from 22 collinear starts. The list's distances and energies, per V, are from rougher runs with fewer k-points, on the structure relaxed from parallel spins. With the two compared states relaxed and with the full k-points, this state lies 11.1 meV per V below the state that parallel spins led to. Some spins of a parallel start turned over by themselves, so there is no relaxed parallel state to compare with. The list leaves out further states, from −0.8 up."]}}